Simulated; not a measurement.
{"material": "Cmcm AgCuS(010) on Pa-3 RuS₂(100)", "family": "junctions of semiconductors and insulators", "design": {"substrate": "RuS2", "film": "AgCuS", "fit": 1}, "method": "One abrupt interface between two stoichiometric slabs in vacuum, at 0 K, with the film strained to the substrate. Indices are on the axes of each space group's standard setting. Each crystal was relaxed beforehand in r²SCAN+rVV10 in VASP. The learned potential PET-MAD ranked its faces and endings, and with D3 chose the arrangement, and but for magnetic metals and some other magnets set the film's thinning and inner displacements and each slab's far face, which DFT holds as they are. r²SCAN+rVV10 in our DFT code (PAW, 480 eV, dipole correction) relaxed up to 6 Å on each side of the interface, and the same atoms of each slab alone, for up to three pairs of endings. The values are those of the pair with the highest work of separation less the cost of its two cuts, which is the potential's less what the bare slabs gain in DFT. Band edges are those of the unstrained bulk crystals in HSE06, plus any spin–orbit shift from r²SCAN in VASP, lined up by the atoms' potentials in each slab's middle, and followed to the interface along any field there.", "check_against_measurements": {"summary": "The valence offsets were compared with published measurements on 103 pairs, whatever face was measured, and the conduction offsets on 40, many of them derived from measured gaps. They were 0.91 and 0.93 eV off (root mean square). Half of the valence offsets were within 0.38 eV, but 19 missed by over 1 eV, and the worst by 3.9 eV. Sorted afterwards, those with a face that is said to be made neutral by a partly filled plane, or with a warning of a field, did no better than predicting no change, and those with a gap of over 6 eV were about 1.2 eV off. The work and the dipole are unchecked. About a fifth of the library was added after this comparison: most of its magnets, ordered alloys and semimetals, every crystal of over 24 atoms, and those with Pr, Nd or a noble gas.", "properties": {"valence offset": {"bar": "missed, with a mean error in a change of 0.92 eV, against a bar of 0.35 and 1.76 for predicting no change", "least_change_taken_as_resolved": "0.95 eV"}, "conduction offset": {"bar": "missed, with a mean error in a change of 0.70 eV, against a bar of 0.35 and 1.42 for predicting no change", "least_change_taken_as_resolved": "0.95 eV"}}}, "warnings": ["Nothing tests how far the two crystals would react in time, or whether this interface could be grown. Other faces, endings or oxygen contents can give very different values."], "caution": "Some of these results are doubtful; see the notes after them.", "substrate": {"formula": "RuS2", "space_group": "Pa-3", "lattice_lengths_A": [5.618, 5.618, 5.618], "face": "(100)", "cells_in_the_ending": 1, "outer_planes_before_relaxing": "S₂, Ru₂ at 0.6 Å, S₂ at 1.3 Å, S₂ at 2.8 Å", "on_the_relaxed_bare_face": "each element's outermost atom lies at a depth of 0.0 Å for S and 0.7 Å for Ru", "hse06_gap_eV": 1.75, "r2scan_rvv10_gap_without_spin_orbit_coupling_eV": 0.89, "spin_orbit_coupling_included": true, "bare_ionisation_energy_eV": 6.11, "bare_electron_affinity_eV": 4.36}, "film": {"formula": "AgCuS", "space_group": "Cmcm", "lattice_lengths_A": [3.934, 6.718, 8.112], "face": "(010)", "cells_in_the_ending": 1, "outer_planes_before_relaxing": "S, Ag₂Cu at 1.3 Å, Cu at 1.6 Å, S at 2.7 Å", "on_the_relaxed_bare_face": "each element's outermost atom lies at a depth of 0.0 Å for S, 1.0 Å for Cu and 1.3 Å for Ag", "note": "The lattice lengths are the unstrained crystal's, and the bare levels the strained film's.", "hse06_gap_eV": 1.13, "r2scan_rvv10_gap_without_spin_orbit_coupling_eV": 0.47, "spin_orbit_coupling_included": true, "bare_ionisation_energy_eV": 5.87, "bare_electron_affinity_eV": 4.74}, "fit": "2 cells of AgCuS(010) on 2 of RuS₂(100), with [001] along [011], in 63.1 Å² and 180 atoms; the film is strained by +1.0% and −2.1% in the plane and +0.2% along its normal", "values": {"valence_offset_eV": 1.2, "conduction_offset_eV": 0.58, "work_of_separation_J_per_m2": 1.07, "shortest_distance_across_A": 2.18, "interface_dipole_eV": 0.95, "alignment": "staggered (type II), with the lower conduction edge in RuS₂ and the higher valence edge in AgCuS"}, "standard_errors": {"valence_offset_eV": 0.2, "conduction_offset_eV": 0.2, "interface_dipole_eV": 0.2}, "definitions": {"valence_offset_eV": "The film's valence edge less the substrate's.", "conduction_offset_eV": "The film's conduction edge less the substrate's.", "work_of_separation_J_per_m2": "The energy to part the interface into two relaxed slabs, with the film still strained.", "shortest_distance_across_A": "The shortest distance between an atom of the substrate and one of the film.", "interface_dipole_eV": "How far joining raises the film's levels against the substrate's, from where a common vacuum level puts them.", "standard_errors": "Rough allowances for tied endings, a field in a slab, charge in r²SCAN's bands or a semimetal's gap on the k-mesh. They aren't statistical, and leave out the method's own error."}, "search": ["the learned potential PET-MAD, with D3's dispersion, relaxed 32 placings, and has a work of separation of 1.02 J/m² for this one", "RuS₂ ends, before relaxing and in one cell of its face, in S₂, Ru₂ at 0.6 Å, S₂ at 1.3 Å, S₂ at 2.8 Å", "AgCuS ends, before relaxing and in one cell of its face, in S, Ag₂Cu at 1.3 Å, Cu at 1.6 Å, S at 2.7 Å"], "other_endings": [], "bonding": "shortest distance across 2.18 Å (Cu–S, the film's atom first); contacts within 1.17 times their covalent radii and 0.7 Å of both atoms' shortest: Cu–S 3.2 per nm² at 2.18–2.56 Å, S–Ru 3.2 per nm² at 2.40–2.41 Å, Ag–S 3.2 per nm² at 2.47–2.63 Å, Ag–Ru 1.6 per nm² at 3.36 Å", "structure": {"cell_A": [[5.618, 5.618, 0.0], [-5.618, 5.618, 0.0], [0.0, 0.0, 60.48]], "symbols": "S S Ru Ru S S S S Ru Ru S S S S Ru Ru S S S S Ru Ru S S S S Ru Ru S S S S Ru Ru S S S S Ru Ru S S S S Ru Ru S S S S Ru Ru S S S S Ru Ru S S S S Ru Ru S S S S Ru Ru S S S S Ru Ru S S S S Ru Ru S S S S Ru Ru S S S S Ru Ru S S S Cu Ag Ag Cu S S Cu Ag Ag Cu S S Cu Ag Ag Cu S S Cu Ag Ag Cu S S Cu Ag Ag Cu S S Cu Ag Ag Cu S S Cu Ag Ag Cu S S Cu Ag Ag Cu S S Cu Ag Ag Cu S S Cu Ag Ag Cu S S Cu Ag Ag Cu S S Cu Ag Ag Cu S S Cu Ag Ag Cu S S Cu Ag Ag Cu S", "substrate_atoms": 96, "positions_from_the_learned_potential_A": [[-2.18, 8.99, 7.62], [-0.63, 6.18, 7.62], [-0.03, 2.7, 8.32], [-2.77, 5.5, 8.32], [-3.44, 7.72, 8.83], [0.63, 4.91, 8.83], [3.43, 4.97, 10.39], [-0.62, 7.77, 10.39], [5.61, 5.61, 11.03], [-2.79, 8.42, 11.03], [-3.45, 6.25, 11.68], [0.64, 3.44, 11.67], [3.44, 3.44, 13.22], [-0.63, 6.25, 13.22], [0.0, 2.81, 13.85], [-2.81, 5.62, 13.85], [2.18, 2.18, 14.48], [0.63, 4.99, 14.48], [3.44, 4.99, 16.03], [-0.63, 7.8, 16.03], [0.0, 0.0, 16.66], [2.81, 2.81, 16.66], [-3.44, 6.25, 17.28], [0.63, 3.44, 17.28], [3.44, 3.44, 18.84], [-0.63, 6.25, 18.84], [0.0, 2.81, 19.46], [-2.81, 5.62, 19.46], [2.18, 2.18, 20.09], [0.63, 4.99, 20.09], [3.44, 4.99, 21.64], [-0.63, 7.8, 21.64], [0.0, 0.0, 22.27], [2.81, 2.81, 22.27], [-3.44, 6.25, 22.9], [0.63, 3.44, 22.9], [-2.18, 9.06, 24.45], [-0.63, 6.25, 24.46], [0.0, 2.8, 25.07], [-2.82, 5.62, 25.1], [-3.44, 7.8, 25.71], [0.62, 4.99, 25.71], [3.45, 4.97, 27.27], [-0.65, 7.76, 27.32], [0.03, 11.19, 27.8], [2.79, 2.8, 27.84], [-3.51, 6.28, 28.49], [0.6, 3.41, 28.45], [-2.18, 3.38, 7.62], [4.99, 6.18, 7.62], [-0.03, 8.31, 8.32], [2.85, 5.5, 8.32], [2.18, 7.72, 8.83], [0.63, 10.53, 8.83], [-2.18, 4.97, 10.39], [-0.62, 2.16, 10.39], [-0.01, 5.61, 11.03], [-2.79, 2.8, 11.03], [2.17, 6.25, 11.68], [0.64, 9.06, 11.67], [-2.18, 3.44, 13.22], [-0.63, 0.63, 13.22], [0.0, 8.43, 13.85], [2.81, 5.62, 13.85], [2.18, 7.8, 14.48], [-4.99, 4.99, 14.48], [-2.18, 4.99, 16.03], [-0.63, 2.18, 16.03], [0.0, 5.62, 16.66], [2.81, 8.43, 16.66], [2.18, 6.25, 17.28], [0.63, 9.06, 17.28], [-2.18, 3.44, 18.84], [-0.63, 0.63, 18.84], [0.0, 8.43, 19.46], [2.81, 5.62, 19.46], [2.18, 7.8, 20.09], [-4.99, 4.99, 20.09], [-2.18, 4.99, 21.64], [-0.63, 2.18, 21.64], [0.0, 5.62, 22.27], [2.81, 8.43, 22.27], [2.18, 6.25, 22.9], [0.63, 9.06, 22.9], [-2.17, 3.44, 24.45], [4.98, 6.25, 24.44], [0.02, 8.43, 25.1], [2.8, 5.63, 25.08], [2.18, 7.78, 25.71], [0.63, 10.6, 25.72], [-2.16, 4.95, 27.31], [-0.64, 2.13, 27.26], [0.01, 5.57, 27.86], [2.78, 8.38, 27.78], [2.19, 6.26, 28.49], [0.68, 9.09, 28.44], [-2.53, 3.53, 52.86], [-1.13, 2.12, 51.84], [1.72, 7.78, 51.4], [-1.17, 4.89, 51.39], [1.66, 4.9, 50.79], [3.09, 3.52, 50.06], [-1.13, 2.11, 49.46], [0.27, 0.7, 48.39], [3.1, 6.35, 48.0], [0.25, 3.49, 48.01], [3.08, 3.51, 47.72], [1.67, 4.92, 46.65], [0.27, 0.7, 46.09], [-1.13, 2.11, 45.01], [1.68, 7.73, 44.68], [-1.13, 4.92, 44.69], [1.67, 4.92, 44.37], [0.27, 6.32, 43.28], [-1.13, 2.1, 42.73], [-2.54, 3.51, 41.64], [3.08, 6.32, 41.32], [0.27, 3.52, 41.33], [0.27, 6.32, 41.0], [1.67, 4.92, 39.92], [-2.54, 3.51, 39.36], [-1.13, 2.11, 38.28], [1.68, 7.73, 37.95], [-1.13, 4.92, 37.96], [1.67, 4.92, 37.63], [0.27, 6.32, 36.55], [-1.13, 2.1, 35.99], [-2.73, 3.33, 34.92], [3.16, 6.09, 34.73], [0.05, 3.52, 34.31], [0.34, 6.27, 34.27], [1.7, 4.9, 33.13], [2.62, 8.51, 32.67], [-1.23, 1.67, 32.48], [1.16, 8.35, 30.73], [-1.69, 4.46, 31.47], [1.87, 5.21, 30.81], [-0.25, 5.88, 30.23], [0.28, 0.72, 52.86], [-3.94, 4.93, 51.84], [4.53, 4.97, 51.4], [1.63, 2.08, 51.39], [-1.15, 7.71, 50.79], [0.28, 6.33, 50.06], [-3.94, 4.91, 49.46], [-2.54, 3.51, 48.39], [0.3, 9.16, 48.0], [-2.56, 6.3, 48.01], [0.27, 6.32, 47.72], [-1.13, 7.72, 46.65], [-2.54, 3.51, 46.09], [-3.94, 4.92, 45.01], [4.49, 4.92, 44.68], [1.68, 2.11, 44.69], [-1.13, 7.73, 44.37], [3.08, 3.51, 43.28], [-3.94, 4.91, 42.73], [0.27, 0.7, 41.64], [0.27, 9.13, 41.32], [-2.54, 6.32, 41.33], [3.08, 3.51, 41.0], [-1.13, 7.72, 39.92], [0.27, 0.7, 39.36], [-3.94, 4.92, 38.28], [4.49, 4.92, 37.95], [1.68, 2.11, 37.96], [-1.13, 7.73, 37.63], [3.08, 3.51, 36.55], [-3.94, 4.91, 35.99], [0.33, 0.79, 34.87], [0.14, 9.26, 34.61], [-2.44, 6.17, 34.62], [2.96, 3.43, 34.26], [-1.14, 7.68, 33.32], [-4.96, 6.2, 32.5], [-3.81, 5.94, 30.62], [4.81, 4.93, 30.98], [0.65, 2.8, 31.03], [-1.47, 7.43, 31.15], [3.13, 3.44, 30.13]], "relaxed_positions_A": [[-2.18, 8.99, 7.62], [-0.63, 6.18, 7.62], [-0.03, 2.7, 8.32], [-2.77, 5.5, 8.32], [-3.44, 7.72, 8.83], [0.63, 4.91, 8.83], [3.43, 4.97, 10.39], [-0.62, 7.77, 10.39], [5.61, 5.61, 11.03], [-2.79, 8.42, 11.03], [-3.45, 6.25, 11.68], [0.64, 3.44, 11.67], [3.44, 3.44, 13.22], [-0.63, 6.25, 13.22], [0.0, 2.81, 13.85], [-2.81, 5.62, 13.85], [2.18, 2.18, 14.48], [0.63, 4.99, 14.48], [3.44, 4.99, 16.03], [-0.63, 7.8, 16.03], [0.0, 0.0, 16.66], [2.81, 2.81, 16.66], [-3.44, 6.25, 17.28], [0.63, 3.44, 17.28], [3.44, 3.44, 18.84], [-0.63, 6.25, 18.84], [0.0, 2.81, 19.46], [-2.81, 5.62, 19.46], [2.18, 2.18, 20.09], [0.63, 4.99, 20.09], [3.44, 4.99, 21.64], [-0.63, 7.8, 21.64], [0.0, 0.0, 22.27], [2.81, 2.81, 22.27], [-3.44, 6.25, 22.9], [0.63, 3.44, 22.9], [-2.18, 9.05, 24.45], [-0.63, 6.25, 24.45], [-0.0, 2.8, 25.06], [-2.81, 5.62, 25.1], [-3.44, 7.79, 25.7], [0.62, 4.98, 25.71], [3.44, 4.95, 27.26], [-0.65, 7.75, 27.32], [0.02, 11.18, 27.8], [2.78, 2.79, 27.84], [-3.51, 6.28, 28.48], [0.59, 3.39, 28.44], [-2.18, 3.38, 7.62], [4.99, 6.18, 7.62], [-0.03, 8.31, 8.32], [2.85, 5.5, 8.32], [2.18, 7.72, 8.83], [0.63, 10.53, 8.83], [-2.18, 4.97, 10.39], [-0.62, 2.16, 10.39], [-0.01, 5.61, 11.03], [-2.79, 2.8, 11.03], [2.17, 6.25, 11.68], [0.64, 9.06, 11.67], [-2.18, 3.44, 13.22], [-0.63, 0.63, 13.22], [0.0, 8.43, 13.85], [2.81, 5.62, 13.85], [2.18, 7.8, 14.48], [-4.99, 4.99, 14.48], [-2.18, 4.99, 16.03], [-0.63, 2.18, 16.03], [0.0, 5.62, 16.66], [2.81, 8.43, 16.66], [2.18, 6.25, 17.28], [0.63, 9.06, 17.28], [-2.18, 3.44, 18.84], [-0.63, 0.63, 18.84], [0.0, 8.43, 19.46], [2.81, 5.62, 19.46], [2.18, 7.8, 20.09], [-4.99, 4.99, 20.09], [-2.18, 4.99, 21.64], [-0.63, 2.18, 21.64], [0.0, 5.62, 22.27], [2.81, 8.43, 22.27], [2.18, 6.25, 22.9], [0.63, 9.06, 22.9], [-2.17, 3.44, 24.44], [4.98, 6.25, 24.44], [0.0, 8.43, 25.1], [2.81, 5.62, 25.08], [2.18, 7.79, 25.71], [0.63, 10.6, 25.72], [-2.16, 4.95, 27.31], [-0.64, 2.13, 27.24], [0.01, 5.55, 27.87], [2.79, 8.36, 27.78], [2.2, 6.25, 28.48], [0.7, 9.07, 28.43], [-2.54, 3.53, 52.87], [-1.14, 2.13, 51.84], [1.71, 7.79, 51.4], [-1.19, 4.9, 51.4], [1.65, 4.91, 50.8], [3.08, 3.53, 50.06], [-1.14, 2.11, 49.47], [0.26, 0.71, 48.4], [3.09, 6.36, 48.0], [0.24, 3.5, 48.02], [3.07, 3.52, 47.72], [1.66, 4.92, 46.65], [0.26, 0.71, 46.1], [-1.14, 2.12, 45.02], [1.67, 7.73, 44.69], [-1.14, 4.93, 44.7], [1.66, 4.92, 44.37], [0.26, 6.33, 43.29], [-1.14, 2.11, 42.73], [-2.55, 3.52, 41.65], [3.07, 6.33, 41.32], [0.26, 3.52, 41.33], [0.26, 6.33, 41.0], [1.66, 4.92, 39.92], [-2.55, 3.52, 39.37], [-1.14, 2.12, 38.28], [1.67, 7.73, 37.95], [-1.14, 4.93, 37.96], [1.66, 4.92, 37.64], [0.26, 6.33, 36.55], [-1.14, 2.11, 36.0], [-2.7, 3.38, 34.93], [3.14, 6.11, 34.76], [0.05, 3.5, 34.29], [0.34, 6.27, 34.28], [1.71, 4.91, 33.14], [2.64, 8.5, 32.69], [-1.23, 1.64, 32.45], [1.17, 8.33, 30.74], [-1.68, 4.46, 31.48], [1.88, 5.23, 30.81], [-0.26, 5.89, 30.23], [0.27, 0.73, 52.87], [-3.95, 4.94, 51.84], [4.52, 4.98, 51.4], [1.62, 2.09, 51.4], [-1.16, 7.72, 50.8], [0.27, 6.34, 50.06], [-3.95, 4.92, 49.47], [-2.55, 3.52, 48.4], [0.28, 9.16, 48.0], [-2.57, 6.31, 48.02], [0.26, 6.33, 47.72], [-1.15, 7.73, 46.65], [-2.55, 3.52, 46.1], [-3.95, 4.92, 45.02], [4.47, 4.93, 44.69], [1.66, 2.12, 44.7], [-1.15, 7.73, 44.37], [3.07, 3.52, 43.29], [-3.95, 4.92, 42.73], [0.26, 0.71, 41.65], [0.26, 9.14, 41.32], [-2.55, 6.33, 41.33], [3.07, 3.52, 41.0], [-1.15, 7.73, 39.92], [0.26, 0.71, 39.37], [-3.95, 4.92, 38.28], [4.47, 4.93, 37.95], [1.66, 2.12, 37.96], [-1.15, 7.73, 37.64], [3.07, 3.52, 36.55], [-3.95, 4.92, 36.0], [0.3, 0.77, 34.85], [0.12, 9.25, 34.66], [-2.44, 6.18, 34.66], [2.98, 3.44, 34.26], [-1.14, 7.68, 33.34], [-4.96, 6.2, 32.48], [-3.76, 5.97, 30.62], [4.81, 4.93, 30.99], [0.65, 2.81, 31.01], [-1.45, 7.44, 31.17], [3.14, 3.43, 30.14]], "largest_force_eV_per_A": 0.043}, "notes_on_the_results": {"warnings": ["In r²SCAN's narrower gaps the two crystals' bands overlap, so charge that passes between them may make the offsets too small.", "The joined cell has rearranged, moving an atom of Cu in AgCuS by 1.4 Å, and another search could end elsewhere.", "The crystals have begun to react or mix, and the values include that. These atoms have lost at least half of their shortest bonds to their own crystal, and are bonded to the other: 1 Cu of AgCuS (from S to S).", "Alone, the slab of AgCuS has rearranged, moving an atom of Cu by 1.9 Å. Its bare levels are that slab's, and the work is measured against it."]}, "run_times": ["structure search with the learned potential PET-MAD and D3 (180 atoms): 375 s on 16 vCPUs (AMD EPYC).", "r²SCAN+rVV10 potentials and edges of a bulk crystal in our DFT code, 2 runs (6 to 12 atoms): 5 to 9 s each on 16 vCPUs (AMD EPYC).", "HSE06 band edges of a bulk crystal in our DFT code, 2 runs (6 to 12 atoms): 9 to 13 s each on 16 vCPUs (AMD EPYC).", "r²SCAN+rVV10 relaxation of a slab in our DFT code, 3 runs (84 to 180 atoms): 156 to 529 s each on 16 vCPUs (Intel Xeon).", "r²SCAN+rVV10 single point of a slab in our DFT code (180 atoms): 469 s on 60 vCPUs (Intel Xeon).", "r²SCAN+rVV10 single point of a slab in our DFT code, 2 runs (84 to 96 atoms): 135 to 157 s each on 16 vCPUs (Intel Xeon)."]}